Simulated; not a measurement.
{"formula": "NbTe2", "space_group": "P6_3/mmc", "property": "orbital make-up of the electronic states", "method": {"name": "r²SCAN+rVV10, with Löwdin's projections of the states", "program": "our DFT code", "known_error": "In our tests on 61 crystals, our DFT code and VASP agreed within 0.05 eV on a centre and 1 point on a share nine times in ten, but another choice of orbitals often changes a share by 10 to 60% of itself, and typically moves a centre by 0.1 eV, or by 0.3 for an early metal's d and 0.7 for a metal's p."}, "notes": ["Our DFT code projects the states on free atoms' orbitals, made orthogonal by Löwdin's method, and our own script averages over energy, so counts and shares are approximate.", "A shell's centre is the mean energy of the middle 80% of its filled states, over all its element's atoms, and its marks are the means around their 10% and 90% points. Its count includes its share of the bonds, so a formally empty shell has one too.", "Energies are from the Fermi level, and states are counted down to −17 eV. A shell may have gaps between its marks, so its centre is a mean and needn't be a level. Weight in a distant band can pull a mark far out, and the centre too.", "Densities of states are of both spins, and are converged to about 5%, except beside narrow peaks and in dips. Those at the Fermi level are averaged over about 0.1 eV, so beside a steep edge they take in its tail.", "The rest of the states lies in shells that aren't named, such as most elements' outer s, or in no orbital, as between the atoms. Most metals' empty p shells aren't projected on, so their neighbours' counts and shares take in part of that weight.", "These states are calculated without spin–orbit coupling, which would split Te 5p.", "The remaining notes are on the crystal's structure and ground state.", "r²SCAN+rVV10 can give a metal moments that are too large, or that the real one lacks, and can choose the wrong order."], "caution": "The crystal's structure or ground state is in some doubt; see the notes after the results.", "values": {"filled_shells": {"Nb 4d": {"electrons_per_atom": 4.3, "centre_eV": -2.33, "lower_mark_eV": null, "upper_mark_eV": -0.6}, "Te 5s": {"electrons_per_atom": 1.8, "centre_eV": -11.1, "lower_mark_eV": -12.0, "upper_mark_eV": -7.4}, "Te 5p": {"electrons_per_atom": 4.2, "centre_eV": -2.72, "lower_mark_eV": -4.7, "upper_mark_eV": -1.0}}, "states_at_the_fermi_level_per_eV_per_atom": 0.31, "mean_states_per_eV_per_atom_in_ranges_from_the_fermi_level": {"−1.5 to 0 eV": 0.83, "−0.3 to 0 eV": 0.27, "0 to 0.3 eV": 0.51, "0 to 1.5 eV": 0.3}, "shares_at_the_fermi_level_percent": {"Nb 4d": 63, "Te 5p": 30, "Te 5s": 1, "the rest": 5}, "states_at_the_fermi_level_per_eV_per_atom_of_its_element": {"Nb 4d": 0.59, "Te 5s": 0.007, "Te 5p": 0.14}}, "structure": {"cell": {"a": 3.702, "c": 14.075}, "sites": [["Nb", "2c", "1/3", "2/3", 0.25], ["Te", "4f", "1/3", "2/3", 0.6204]], "relaxed_in": "r²SCAN+rVV10", "starting_structure": "a guess, made by putting other elements into another crystal's structure, and relaxing or resizing it with learned potentials"}, "ground_state": {"method": "r²SCAN+rVV10", "program": "our DFT code", "energy_above_hull_meV_per_atom": 0, "magnetic_order": "ferromagnetic", "kind_of_order_is_decided_in_this_method": false}, "notes_on_the_results": {"notes": ["Part of Nb 4d lies far down, among the s bands, which pull its lower mark down to −6.6 eV, so that isn't given as a value.", "Within 1.5 eV of the Fermi level the density of states, per eV and atom and averaged over about 0.1 eV, is highest (1.55) at the lower end of that range. Within 1.5 eV of the Fermi level it is lowest (0.055) at +0.95 eV.", "The remaining notes are on the crystal's structure and ground state.", "The magnetic order is undecided, since the lowest states are too close to rank with confidence."]}, "run_times": {"this_property": ["Our DFT code, r²SCAN+rVV10 single point with density of states (6 atoms, 363 k-points, 2,000-point k-mesh for the density of states, spin-polarised): 22 s on 16 vCPUs (Intel Xeon)."]}}